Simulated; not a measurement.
{"series": "Reactions at a model of a methoxy group (silica, as Si(OCH3)(OSiH3)3), at its C–OSi(OSiH3)3: exchange", "what_changes": "the molecule", "about": "These values are gathered from the members' own records, and the series may have further members that aren't given here. A pair of members is compared in the methods that have both. The methods disagree on it if two put it in opposite orders, each by more than any stated margin, and it's otherwise too close to tell if one is within that margin. Signs are counted likewise. A percentage is null where the mean size is within the margin. Agreement between methods doesn't show that they're right.", "quantities": [{"quantity": "the reaction's enthalpy at 298 K, in kJ/mol", "methods_and_checks": ["Single points in def2-TZVPD in PySCF, on ωB97X-D3(BJ) structures (or in a few cases ωB97X-V's) that the learned potential OrbMol-v2 proposed, with harmonic thermal terms. Each is one reaction of free molecules in the gas, which was listed by rule, and the pair may react faster in another way. Against measurements on small molecules, ωB97M-V missed three of our five marks. Its reaction enthalpies are off by 7 kJ/mol on average (8%) in 27 cases with no transition metal, which passed, and by 20 (24%) in 14 with one, which missed. Its 16 rates of abstraction are off threefold on average, which passed. Its 12 other rates are off twentyfold, and their changes between like cases by 106%, which missed. The worst are its only two of transition metals: Ti(NMe2)4 with NH3 is ten million times too slow, for no known reason, and Fe(CO)4 with H2, which changes spin, 20,000 times too fast. Its 20 activation energies are off by 7 kJ/mol (42%), which missed. In that order CCSD(T), which lacks that Ti case, is off by 6%, 16%, elevenfold, eightfold and 21%. Four more cases have no calculated rate. Nearly all the rates are of silanes and germanes, and none is of Mo, W, Ru, Rh or Ir, nor of an exchange between centres, a silylation, an addition to an oxo or a transfer of O. The second reactant is a small molecule that stands for one site of a surface, and its other groups only cap the bonds that would go on into the solid. It's free in the gas, so it lacks the solid's stiffness, crowding and neighbouring sites, and a cap that bends round and binds can set a value or a trend. Each molecule is taken as a monomer, though some dimerise, as many of Al's do. No site's model was checked against a measurement on a surface. So a small difference between two sites may be chance."], "members": [{"member": "Al(CH3)3 + Si(OCH3)(OSiH3)3 → Al(OSi(OSiH3)3)(CH3)2 + C2H6", "note": "In the product the new group has bent back and binds the metal again (Al–H 2.10 Å, order 0.17), which lowers its enthalpy and entropy. A surface may not allow that, unless it's by a neighbouring group of the site itself.", "ωB97M-V": -220.8, "PW6B95-D3(BJ)": -227.9, "PBE0-D3(BJ)": -220.4, "r²SCAN-D4": -225.9}, {"member": "Al(CH3CH(CH3)O)(CH3)2 + Si(OCH3)(OSiH3)3 → Al(OSi(OSiH3)3)(CH3)2 + CH3CH(CH3)OCH3", "note": "In the product the new group has bent back and binds the metal again (Al–H 2.10 Å, order 0.17), which lowers its enthalpy and entropy. A surface may not allow that, unless it's by a neighbouring group of the site itself.", "ωB97M-V": -44.5, "PW6B95-D3(BJ)": -51.4, "PBE0-D3(BJ)": -47.6, "r²SCAN-D4": -47.8}, {"member": "Al(CH3CH(CH3)O)(CH3)2 + Si(OCH3)(OSiH3)3 → Al(OSi(OSiH3)3)(CH3CH(CH3)O)(CH3) + C2H6", "note": "In the product the new group has bent back and binds the metal again (Al–H 2.09 Å, order 0.19), which lowers its enthalpy and entropy. A surface may not allow that, unless it's by a neighbouring group of the site itself.", "ωB97M-V": -222.0, "PW6B95-D3(BJ)": -230.1, "PBE0-D3(BJ)": -219.7, "r²SCAN-D4": -225.1}, {"member": "C6H5NH2 + Si(OCH3)(OSiH3)3 → Si(OH)(OSiH3)3 + C6H5NHCH3", "ωB97M-V": -24.0, "PW6B95-D3(BJ)": -23.6, "PBE0-D3(BJ)": -26.2, "r²SCAN-D4": -24.5}, {"member": "CH3C(O)OH + Si(OCH3)(OSiH3)3 → Si(OH)(OSiH3)3 + CH3OC(CH3)O", "ωB97M-V": -10.7, "PW6B95-D3(BJ)": -10.9, "PBE0-D3(BJ)": -9.8, "r²SCAN-D4": -12.3}, {"member": "CH3CH2OH + Si(OCH3)(OSiH3)3 → Si(OH)(OSiH3)3 + CH3CH2OCH3", "ωB97M-V": -16.3, "PW6B95-D3(BJ)": -15.7, "PBE0-D3(BJ)": -16.3, "r²SCAN-D4": -18.1}, {"member": "CH3CH2SH + Si(OCH3)(OSiH3)3 → Si(OH)(OSiH3)3 + CH3CH2SCH3", "ωB97M-V": -43.6, "PW6B95-D3(BJ)": -42.2, "PBE0-D3(BJ)": -45.7, "r²SCAN-D4": -44.7}, {"member": "H2O + Si(OCH3)(OSiH3)3 → Si(OH)(OSiH3)3 + CH3OH", "ωB97M-V": 5.6, "PW6B95-D3(BJ)": 4.7, "PBE0-D3(BJ)": 4.8, "r²SCAN-D4": 4.7}, {"member": "HCl + Si(OCH3)(OSiH3)3 → Si(OH)(OSiH3)3 + CH3Cl", "ωB97M-V": -21.9, "PW6B95-D3(BJ)": -22.6, "PBE0-D3(BJ)": -23.9, "r²SCAN-D4": -22.9}, {"member": "HF + Si(OCH3)(OSiH3)3 → Si(OH)(OSiH3)3 + CH3F", "ωB97M-V": -1.2, "PW6B95-D3(BJ)": -3.3, "PBE0-D3(BJ)": -0.1, "r²SCAN-D4": -3.8}, {"member": "HN(CH3)2 + Si(OCH3)(OSiH3)3 → Si(OH)(OSiH3)3 + N(CH3)3", "ωB97M-V": -39.1, "PW6B95-D3(BJ)": -35.4, "PBE0-D3(BJ)": -38.9, "r²SCAN-D4": -39.6}, {"member": "HfCl4 + Si(OCH3)(OSiH3)3 → Hf(OSi(OSiH3)3)Cl3 + CH3Cl", "ωB97M-V": -37.7, "PW6B95-D3(BJ)": -41.9, "PBE0-D3(BJ)": -34.6, "r²SCAN-D4": -31.7}, {"member": "HfCpCl3 + Si(OCH3)(OSiH3)3 → Hf(OSi(OSiH3)3)Cl3 + cyclo[CH(CH3)CHCHCHCH] (Cp is cyclopentadienyl, C5H5)", "ωB97M-V": -45.5, "PW6B95-D3(BJ)": -41.4, "PBE0-D3(BJ)": -43.5, "r²SCAN-D4": -49.6}, {"member": "HfCpCl3 + Si(OCH3)(OSiH3)3 → Hf(OSi(OSiH3)3)CpCl2 + CH3Cl (Cp is cyclopentadienyl, C5H5)", "ωB97M-V": -33.7, "PW6B95-D3(BJ)": -35.2, "PBE0-D3(BJ)": -31.0, "r²SCAN-D4": -28.8}, {"member": "HfI4 + Si(OCH3)(OSiH3)3 → Hf(OSi(OSiH3)3)I3 + CH3I", "ωB97M-V": -81.4, "PW6B95-D3(BJ)": -79.0, "PBE0-D3(BJ)": -72.0, "r²SCAN-D4": -71.5}, {"member": "MoCl5 + Si(OCH3)(OSiH3)3 → Mo(OSi(OSiH3)3)Cl4 + CH3Cl", "ωB97M-V": -78.0, "PW6B95-D3(BJ)": -73.6, "PBE0-D3(BJ)": -68.6, "r²SCAN-D4": -61.5}, {"member": "MoH2Cp2 + Si(OCH3)(OSiH3)3 → MoH(OSi(OSiH3)3)Cp2 + CH4 (Cp is cyclopentadienyl, C5H5)", "ωB97M-V": -123.2, "PW6B95-D3(BJ)": -130.3, "PBE0-D3(BJ)": -116.9, "r²SCAN-D4": -128.5}, {"member": "MoO2Br2 + Si(OCH3)(OSiH3)3 → MoO2(OSi(OSiH3)3)Br + CH3Br", "ωB97M-V": -29.3, "PW6B95-D3(BJ)": -30.5, "PBE0-D3(BJ)": -25.3, "r²SCAN-D4": -25.5}, {"member": "MoOCl4 + Si(OCH3)(OSiH3)3 → MoO(OSi(OSiH3)3)Cl3 + CH3Cl", "note": "In the product the new group has bent back and binds the metal again (Mo–O 2.53 Å, order 0.15), which lowers its enthalpy and entropy. A surface may not allow that, unless it's by a neighbouring group of the site itself.", "ωB97M-V": -65.7, "PW6B95-D3(BJ)": -66.1, "PBE0-D3(BJ)": -56.2, "r²SCAN-D4": -51.5}, {"member": "MoOF4 + Si(OCH3)(OSiH3)3 → MoO(OSi(OSiH3)3)F3 + CH3F", "note": "In the product the new group has bent back and binds the metal again (Mo–H 2.51 Å, order 0.13), which lowers its enthalpy and entropy. A surface may not allow that, unless it's by a neighbouring group of the site itself.", "ωB97M-V": -11.2, "PW6B95-D3(BJ)": -24.3, "PBE0-D3(BJ)": -12.6, "r²SCAN-D4": -9.1}, {"member": "NH3 + Si(OCH3)(OSiH3)3 → Si(OH)(OSiH3)3 + CH3NH2", "ωB97M-V": -8.5, "PW6B95-D3(BJ)": -7.9, "PBE0-D3(BJ)": -10.5, "r²SCAN-D4": -7.8}, {"member": "Si(CH3)2(N(CH3)2)2 + Si(OCH3)(OSiH3)3 → Si(CH3)2(N(CH3)2)(OSi(OSiH3)3) + N(CH3)3", "ωB97M-V": -122.4, "PW6B95-D3(BJ)": -125.2, "PBE0-D3(BJ)": -118.9, "r²SCAN-D4": -122.4}, {"member": "Si(CH3)3(N(CH3)2) + Si(OCH3)(OSiH3)3 → Si(CH3)3(OSi(OSiH3)3) + N(CH3)3", "ωB97M-V": -114.8, "PW6B95-D3(BJ)": -115.7, "PBE0-D3(BJ)": -114.3, "r²SCAN-D4": -117.5}, {"member": "Si(CH3)3(OCH3) + Si(OCH3)(OSiH3)3 → Si(CH3)3(OSi(OSiH3)3) + CH3OCH3", "ωB97M-V": -41.8, "PW6B95-D3(BJ)": -44.9, "PBE0-D3(BJ)": -44.5, "r²SCAN-D4": -43.2}, {"member": "SiCl(CH3)3 + Si(OCH3)(OSiH3)3 → Si(CH3)3(OSi(OSiH3)3) + CH3Cl", "note": "Its own record has doubts.", "ωB97M-V": -42.5, "PW6B95-D3(BJ)": -43.9, "PBE0-D3(BJ)": -40.2, "r²SCAN-D4": -41.8}, {"member": "SiCl3(CH2CH2CH3) + Si(OCH3)(OSiH3)3 → Si(OSiH3)3(OSiCl2(CH2CH2CH3)) + CH3Cl", "ωB97M-V": -67.1, "PW6B95-D3(BJ)": -72.4, "PBE0-D3(BJ)": -63.8, "r²SCAN-D4": -63.8}, {"member": "WCl5 + Si(OCH3)(OSiH3)3 → W(OSi(OSiH3)3)Cl4 + CH3Cl", "note": "Its own record has doubts.", "ωB97M-V": -80.4, "PW6B95-D3(BJ)": -78.2, "PBE0-D3(BJ)": -72.0, "r²SCAN-D4": -66.3}, {"member": "WF6 + Si(OCH3)(OSiH3)3 → W(OSi(OSiH3)3)F5 + CH3F", "ωB97M-V": -14.5, "PW6B95-D3(BJ)": -26.9, "PBE0-D3(BJ)": -17.2, "r²SCAN-D4": -10.9}], "agreement": {"margin": 4.0, "all methods": {"on_each_member's_sign": {"agree": 27, "disagree": 0, "too_close_to_tell": 1}, "on_each_pair's_order": {"agree": 330, "disagree": 4, "too_close_to_tell": 44}}, "PW6B95-D3(BJ) against ωB97M-V": {"on_each_member's_sign": {"agree": 27, "disagree": 0, "too_close_to_tell": 1}, "on_each_pair's_order": {"agree": 339, "disagree": 2, "too_close_to_tell": 37}, "mean_difference": -2.13, "mean_absolute_difference_as_percent_of_the_mean_size": 6.0, "mean_absolute_difference_in_changes_between_members_as_percent_of_their_mean_size": 8.5}, "PBE0-D3(BJ) against ωB97M-V": {"on_each_member's_sign": {"agree": 27, "disagree": 0, "too_close_to_tell": 1}, "on_each_pair's_order": {"agree": 347, "disagree": 0, "too_close_to_tell": 31}, "mean_difference": 1.8, "mean_absolute_difference_as_percent_of_the_mean_size": 5.4, "mean_absolute_difference_in_changes_between_members_as_percent_of_their_mean_size": 7.4}, "r²SCAN-D4 against ωB97M-V": {"on_each_member's_sign": {"agree": 27, "disagree": 0, "too_close_to_tell": 1}, "on_each_pair's_order": {"agree": 342, "disagree": 0, "too_close_to_tell": 36}, "mean_difference": 1.6, "mean_absolute_difference_as_percent_of_the_mean_size": 7.0, "mean_absolute_difference_in_changes_between_members_as_percent_of_their_mean_size": 10.5}}}, {"quantity": "the enthalpy of the fastest path's highest saddle over the free reactants at 298 K, in kJ/mol", "methods_and_checks": ["Single points in def2-TZVPD in PySCF, on ωB97X-D3(BJ) structures (or in a few cases ωB97X-V's) that the learned potential OrbMol-v2 proposed, with harmonic thermal terms. Each is one reaction of free molecules in the gas, which was listed by rule, and the pair may react faster in another way. Against measurements on small molecules, ωB97M-V missed three of our five marks. Its reaction enthalpies are off by 7 kJ/mol on average (8%) in 27 cases with no transition metal, which passed, and by 20 (24%) in 14 with one, which missed. Its 16 rates of abstraction are off threefold on average, which passed. Its 12 other rates are off twentyfold, and their changes between like cases by 106%, which missed. The worst are its only two of transition metals: Ti(NMe2)4 with NH3 is ten million times too slow, for no known reason, and Fe(CO)4 with H2, which changes spin, 20,000 times too fast. Its 20 activation energies are off by 7 kJ/mol (42%), which missed. In that order CCSD(T), which lacks that Ti case, is off by 6%, 16%, elevenfold, eightfold and 21%. Four more cases have no calculated rate. Nearly all the rates are of silanes and germanes, and none is of Mo, W, Ru, Rh or Ir, nor of an exchange between centres, a silylation, an addition to an oxo or a transfer of O. The second reactant is a small molecule that stands for one site of a surface, and its other groups only cap the bonds that would go on into the solid. It's free in the gas, so it lacks the solid's stiffness, crowding and neighbouring sites, and a cap that bends round and binds can set a value or a trend. Each molecule is taken as a monomer, though some dimerise, as many of Al's do. No site's model was checked against a measurement on a surface. So a small difference between two sites may be chance."], "members": [{"member": "Al(CH3)3 + Si(OCH3)(OSiH3)3 → Al(OSi(OSiH3)3)(CH3)2 + C2H6", "ωB97M-V": 163.7, "PW6B95-D3(BJ)": 149.4, "PBE0-D3(BJ)": 160.0, "r²SCAN-D4": 135.6}, {"member": "Al(CH3CH(CH3)O)(CH3)2 + Si(OCH3)(OSiH3)3 → Al(OSi(OSiH3)3)(CH3)2 + CH3CH(CH3)OCH3", "ωB97M-V": 113.6, "PW6B95-D3(BJ)": 104.6, "PBE0-D3(BJ)": 115.9, "r²SCAN-D4": 91.0}, {"member": "Al(CH3CH(CH3)O)(CH3)2 + Si(OCH3)(OSiH3)3 → Al(OSi(OSiH3)3)(CH3CH(CH3)O)(CH3) + C2H6", "ωB97M-V": 146.2, "PW6B95-D3(BJ)": 129.2, "PBE0-D3(BJ)": 145.7, "r²SCAN-D4": 120.2}, {"member": "C6H5NH2 + Si(OCH3)(OSiH3)3 → Si(OH)(OSiH3)3 + C6H5NHCH3", "ωB97M-V": 270.0, "PW6B95-D3(BJ)": 263.1, "PBE0-D3(BJ)": 263.2, "r²SCAN-D4": 242.8}, {"member": "CH3C(O)OH + Si(OCH3)(OSiH3)3 → Si(OH)(OSiH3)3 + CH3OC(CH3)O", "ωB97M-V": 238.4, "PW6B95-D3(BJ)": 235.4, "PBE0-D3(BJ)": 237.6, "r²SCAN-D4": 209.7}, {"member": "CH3CH2OH + Si(OCH3)(OSiH3)3 → Si(OH)(OSiH3)3 + CH3CH2OCH3", "ωB97M-V": 268.0, "PW6B95-D3(BJ)": 266.5, "PBE0-D3(BJ)": 264.3, "r²SCAN-D4": 239.0}, {"member": "CH3CH2SH + Si(OCH3)(OSiH3)3 → Si(OH)(OSiH3)3 + CH3CH2SCH3", "ωB97M-V": 282.2, "PW6B95-D3(BJ)": 266.7, "PBE0-D3(BJ)": 263.2, "r²SCAN-D4": 242.8}, {"member": "H2O + Si(OCH3)(OSiH3)3 → Si(OH)(OSiH3)3 + CH3OH", "ωB97M-V": 275.0, "PW6B95-D3(BJ)": 274.6, "PBE0-D3(BJ)": 274.1, "r²SCAN-D4": 259.6}, {"member": "HCl + Si(OCH3)(OSiH3)3 → Si(OH)(OSiH3)3 + CH3Cl", "ωB97M-V": 226.5, "PW6B95-D3(BJ)": 218.1, "PBE0-D3(BJ)": 219.3, "r²SCAN-D4": 201.1}, {"member": "HF + Si(OCH3)(OSiH3)3 → Si(OH)(OSiH3)3 + CH3F", "ωB97M-V": 252.1, "PW6B95-D3(BJ)": 251.2, "PBE0-D3(BJ)": 252.4, "r²SCAN-D4": 224.4}, {"member": "HN(CH3)2 + Si(OCH3)(OSiH3)3 → Si(OH)(OSiH3)3 + N(CH3)3", "ωB97M-V": 251.1, "PW6B95-D3(BJ)": 249.3, "PBE0-D3(BJ)": 246.2, "r²SCAN-D4": 224.1}, {"member": "HfCl4 + Si(OCH3)(OSiH3)3 → Hf(OSi(OSiH3)3)Cl3 + CH3Cl", "note": "The highest saddle is also held by another of the model's groups (Hf–O 2.32 Å, order 0.29). Unless that is a neighbouring group of the site itself, a surface may not offer it, so the saddle may lie too low.", "ωB97M-V": 128.2, "PW6B95-D3(BJ)": 119.1, "PBE0-D3(BJ)": 141.3, "r²SCAN-D4": 128.7}, {"member": "HfCpCl3 + Si(OCH3)(OSiH3)3 → Hf(OSi(OSiH3)3)Cl3 + cyclo[CH(CH3)CHCHCHCH] (Cp is cyclopentadienyl, C5H5)", "note": "The highest saddle is also held by another of the model's groups (Hf–O 2.29 Å, order 0.33). Unless that is a neighbouring group of the site itself, a surface may not offer it, so the saddle may lie too low.", "ωB97M-V": 230.5, "PW6B95-D3(BJ)": 217.6, "PBE0-D3(BJ)": 232.7, "r²SCAN-D4": 216.9}, {"member": "HfCpCl3 + Si(OCH3)(OSiH3)3 → Hf(OSi(OSiH3)3)CpCl2 + CH3Cl (Cp is cyclopentadienyl, C5H5)", "ωB97M-V": 171.4, "PW6B95-D3(BJ)": 164.2, "PBE0-D3(BJ)": 180.4, "r²SCAN-D4": 166.4}, {"member": "HfI4 + Si(OCH3)(OSiH3)3 → Hf(OSi(OSiH3)3)I3 + CH3I", "note": "The highest saddle is also held by another of the model's groups (Hf–O 2.33 Å, order 0.30). Unless that is a neighbouring group of the site itself, a surface may not offer it, so the saddle may lie too low.", "ωB97M-V": 108.9, "PW6B95-D3(BJ)": 90.9, "PBE0-D3(BJ)": 115.8, "r²SCAN-D4": 114.3}, {"member": "MoCl5 + Si(OCH3)(OSiH3)3 → Mo(OSi(OSiH3)3)Cl4 + CH3Cl", "ωB97M-V": 142.4, "PW6B95-D3(BJ)": 132.5, "PBE0-D3(BJ)": 149.0, "r²SCAN-D4": 130.1}, {"member": "MoH2Cp2 + Si(OCH3)(OSiH3)3 → MoH(OSi(OSiH3)3)Cp2 + CH4 (Cp is cyclopentadienyl, C5H5)", "ωB97M-V": 271.4, "PW6B95-D3(BJ)": 255.1, "PBE0-D3(BJ)": 260.8, "r²SCAN-D4": 242.2}, {"member": "MoO2Br2 + Si(OCH3)(OSiH3)3 → MoO2(OSi(OSiH3)3)Br + CH3Br", "ωB97M-V": 187.0, "PW6B95-D3(BJ)": 174.6, "PBE0-D3(BJ)": 187.8, "r²SCAN-D4": 173.8}, {"member": "MoOCl4 + Si(OCH3)(OSiH3)3 → MoO(OSi(OSiH3)3)Cl3 + CH3Cl", "ωB97M-V": 176.9, "PW6B95-D3(BJ)": 168.5, "PBE0-D3(BJ)": 184.7, "r²SCAN-D4": 169.7}, {"member": "MoOF4 + Si(OCH3)(OSiH3)3 → MoO(OSi(OSiH3)3)F3 + CH3F", "ωB97M-V": 184.1, "PW6B95-D3(BJ)": 181.2, "PBE0-D3(BJ)": 194.7, "r²SCAN-D4": 173.9}, {"member": "NH3 + Si(OCH3)(OSiH3)3 → Si(OH)(OSiH3)3 + CH3NH2", "ωB97M-V": 285.7, "PW6B95-D3(BJ)": 282.7, "PBE0-D3(BJ)": 282.0, "r²SCAN-D4": 261.9}, {"member": "Si(CH3)2(N(CH3)2)2 + Si(OCH3)(OSiH3)3 → Si(CH3)2(N(CH3)2)(OSi(OSiH3)3) + N(CH3)3", "ωB97M-V": 258.7, "PW6B95-D3(BJ)": 253.1, "PBE0-D3(BJ)": 264.2, "r²SCAN-D4": 241.5}, {"member": "Si(CH3)3(N(CH3)2) + Si(OCH3)(OSiH3)3 → Si(CH3)3(OSi(OSiH3)3) + N(CH3)3", "ωB97M-V": 254.2, "PW6B95-D3(BJ)": 249.2, "PBE0-D3(BJ)": 257.3, "r²SCAN-D4": 235.2}, {"member": "Si(CH3)3(OCH3) + Si(OCH3)(OSiH3)3 → Si(CH3)3(OSi(OSiH3)3) + CH3OCH3", "ωB97M-V": 295.9, "PW6B95-D3(BJ)": 292.1, "PBE0-D3(BJ)": 300.6, "r²SCAN-D4": 283.2}, {"member": "SiCl(CH3)3 + Si(OCH3)(OSiH3)3 → Si(CH3)3(OSi(OSiH3)3) + CH3Cl", "note": "Its own record has doubts.", "ωB97M-V": 224.4, "PW6B95-D3(BJ)": 212.8, "PBE0-D3(BJ)": 229.5, "r²SCAN-D4": 211.0}, {"member": "SiCl3(CH2CH2CH3) + Si(OCH3)(OSiH3)3 → Si(OSiH3)3(OSiCl2(CH2CH2CH3)) + CH3Cl", "ωB97M-V": 220.3, "PW6B95-D3(BJ)": 209.3, "PBE0-D3(BJ)": 227.5, "r²SCAN-D4": 210.7}, {"member": "WCl5 + Si(OCH3)(OSiH3)3 → W(OSi(OSiH3)3)Cl4 + CH3Cl", "note": "Its own record has doubts.", "ωB97M-V": 101.9, "PW6B95-D3(BJ)": 62.1, "PBE0-D3(BJ)": 70.8, "r²SCAN-D4": 29.6}, {"member": "WF6 + Si(OCH3)(OSiH3)3 → W(OSi(OSiH3)3)F5 + CH3F", "ωB97M-V": 211.7, "PW6B95-D3(BJ)": 206.6, "PBE0-D3(BJ)": 227.8, "r²SCAN-D4": 203.1}], "agreement": {"margin": 4.0, "all methods": {"on_each_member's_sign": {"agree": 28, "disagree": 0}, "on_each_pair's_order": {"agree": 337, "disagree": 7, "too_close_to_tell": 34}}, "PW6B95-D3(BJ) against ωB97M-V": {"on_each_member's_sign": {"agree": 28, "disagree": 0}, "on_each_pair's_order": {"agree": 356, "disagree": 1, "too_close_to_tell": 21}, "mean_difference": -9.31, "mean_absolute_difference_as_percent_of_the_mean_size": 4.4, "mean_absolute_difference_in_changes_between_members_as_percent_of_their_mean_size": 11.6}, "PBE0-D3(BJ) against ωB97M-V": {"on_each_member's_sign": {"agree": 28, "disagree": 0}, "on_each_pair's_order": {"agree": 349, "disagree": 3, "too_close_to_tell": 26}, "mean_difference": 0.3, "mean_absolute_difference_as_percent_of_the_mean_size": 3.3, "mean_absolute_difference_in_changes_between_members_as_percent_of_their_mean_size": 15.0}, "r²SCAN-D4 against ωB97M-V": {"on_each_member's_sign": {"agree": 28, "disagree": 0}, "on_each_pair's_order": {"agree": 346, "disagree": 5, "too_close_to_tell": 27}, "mean_difference": -19.9, "mean_absolute_difference_as_percent_of_the_mean_size": 9.6, "mean_absolute_difference_in_changes_between_members_as_percent_of_their_mean_size": 21.9}}}]}